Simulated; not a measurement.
{"subject": "Segregation of S to the Σ7 (321)[-111] symmetric tilt boundary of Mo (bcc)", "series": ["Guests at the Σ7 (321)[-111] symmetric tilt boundary of Mo (bcc), in which the guest changes", "S at the grain boundaries of Mo (bcc), in which the boundary changes", "S at the Σ7 (321)[-111] symmetric tilt boundary of bcc metals, in which the host changes"], "method": "Plane-wave PAW r²SCAN, at a cutoff of 450 eV, with no spin–orbit coupling, zero-point energy or entropy. The periodic cell has 150 sites and one guest for every 0.93 nm² of the boundary, 9.3 Å from its images. Its size is fixed, and its second boundary, whose atoms are held, is 12.9 Å away. The learned potential PET-MAD proposed forms at the boundary from 66 starts. r²SCAN relaxed 6 of those forms, mostly the likeliest to be lowest. The perfect crystal, in a cell of 128 sites, was searched likewise. The starts had the guest both on sites and in holes, and an atom that it replaces goes to the perfect crystal. A guest beside a vacancy wasn't tried, and a large one may lie lower there. Relaxations ran to 0.015 eV/Å, looser than the program's default, on 4 k-points with a Gaussian smearing of 0.25 eV. Each energy is a single point on 26 k-points, at a smearing of 0.15 eV, with a search for lower electronic states, extrapolated to no smearing. In those the program solves a few k-points and interpolates to the rest, which isn't its default, and the search's trials take a coarser mesh. The other cells' meshes are about as dense. The other methods are such single points on r²SCAN's lowest structures, scaled to their own volume of Mo: PBEsol (300 eV, lengths × 0.9932) and RPBE (300 eV, lengths × 1.008). Neighbours are an element's atoms up to 1.25 times as far as its nearest. A segregation energy is a form's energy less that of the guest's lowest form in the perfect crystal, so a negative one means that the boundary binds it. Whether the guest would dissolve or precipitate isn't tested.", "known_errors": "In our tests on 14 cases in metals, twice the area moved the lowest segregation energy by 0.04 eV on average (6% of the mean size, and at most 0.20 eV), and the change in the work of separation by 0.05 eV on average (5% of the mean size, and at most 0.39 eV). Harder searches on other potentials found a form over 0.05 eV lower, in the bulk or at the boundary, in none of 40 random cases, and on the faces in 1 of 40.", "lab_check": "This sort missed its lab check, of segregation energies in metals. Differences between guests' enthalpies in one metal were off by 0.43 eV, or 139% of their measured size. The median of three of our higher-energy boundaries stood for a polycrystal. Ours is the lowest site's energy at 0 K, while a measurement is made hot, and averages over many sites.", "clean_boundary": {"method": "r²SCAN", "crystal": "bcc", "sigma": 7, "disorientation_deg": 38.21, "energy_J_m2": 1.988, "excess_volume_A": 0.24, "work_of_separation_J_m2": 4.53, "roomiest_hole_radius_A": 2.08, "roomiest_hole_radius_in_the_bulk_A": 1.76, "repeat_in_coincidence_cells": 1, "found_by": "A search of 2,444 trials on interatomic potentials, ranked by the learned PET-MAD, varied the grains' slide, the boundary's number of atoms and its repeat, at the crystal's composition. r²SCAN relaxed the lowest candidates, and this is the lowest of those that ended soundly, or the simplest that ties with it."}, "in_the_perfect_crystal": [{"form": "in place of Mo", "r²SCAN": {"site_without_the_guest": {"neighbours": "14 Mo at a mean 2.91 Å", "Voronoi_volume_A3": 15.6}, "guest_to_neighbours_A": {"Mo": [2.56, 2.56, 2.59, 2.6, 2.84, 2.85, 2.88, 2.89, 2.96, 3.16, 3.19]}, "guest_Voronoi_volume_A3": 15.5, "largest_move_of_the_host_A": 0.04, "guest_Bader_charge_e": -1.05}}], "at_the_boundary": [{"form": "interstitial, 0.6 Å from the plane", "such_places_per_nm2": 5.38, "r²SCAN": {"nearest_site_of_the_clean_cell_A": 1.93, "guest_to_neighbours_A": {"Mo": [2.29, 2.31, 2.37, 2.44, 2.44, 2.47]}, "guest_Voronoi_volume_A3": 13.7, "largest_move_of_the_host_A": 0.37, "guest_Bader_charge_e": -1.21, "segregation_energy_eV": -2.47}}, {"form": "in place of Mo, 0.5 Å from the plane (the tightest site)", "such_places_per_nm2": 5.38, "r²SCAN": {"site_without_the_guest": {"neighbours": "11 Mo at a mean 2.80 Å", "Voronoi_volume_A3": 15.5}, "guest_to_neighbours_A": {"Mo": [2.41, 2.47, 2.51, 2.52, 2.54, 2.68, 2.84, 2.9, 2.92]}, "guest_Voronoi_volume_A3": 14.2, "largest_move_of_the_host_A": 0.25, "guest_Bader_charge_e": -1.17, "segregation_energy_eV": -2.02}}, {"form": "interstitial, 1.7 Å from the plane", "such_places_per_nm2": 5.38, "r²SCAN": {"nearest_site_of_the_clean_cell_A": 1.52, "guest_to_neighbours_A": {"Mo": [2.28, 2.3, 2.32, 2.4, 2.52, 2.61]}, "guest_Voronoi_volume_A3": 13.8, "largest_move_of_the_host_A": 1.06, "guest_Bader_charge_e": -1.18, "segregation_energy_eV": -1.96}}, {"form": "in place of Mo, 1.8 Å from the plane", "such_places_per_nm2": 5.38, "r²SCAN": {"site_without_the_guest": {"neighbours": "11 Mo at a mean 2.80 Å", "Voronoi_volume_A3": 15.7}, "guest_to_neighbours_A": {"Mo": [2.42, 2.43, 2.48, 2.63, 2.65, 2.66, 2.84, 2.93, 3.02]}, "guest_Voronoi_volume_A3": 14.5, "largest_move_of_the_host_A": 0.25, "guest_Bader_charge_e": -1.15, "segregation_energy_eV": -1.81}}, {"form": "interstitial, 2.9 Å from the plane", "such_places_per_nm2": 5.38, "r²SCAN": {"nearest_site_of_the_clean_cell_A": 1.11, "guest_to_neighbours_A": {"Mo": [2.3, 2.31, 2.32, 2.53, 2.58, 2.63]}, "guest_Voronoi_volume_A3": 13.9, "largest_move_of_the_host_A": 1.32, "guest_Bader_charge_e": -1.17, "segregation_energy_eV": -1.13}}, {"form": "near a site of Mo, whose atom it has pushed into a hole, 0.5 Å from the plane", "such_places_per_nm2": 5.38, "r²SCAN": {"site_without_the_guest": {"neighbours": "11 Mo at a mean 2.80 Å", "Voronoi_volume_A3": 15.5}, "guest_off_that_site_A": 0.88, "guest_to_neighbours_A": {"Mo": [2.37, 2.4, 2.43, 2.43, 2.51, 2.52, 2.53, 2.84]}, "guest_Voronoi_volume_A3": 13.2, "largest_move_of_the_host_but_for_the_pushed_atom_A": 0.54, "guest_Bader_charge_e": -1.22, "segregation_energy_eV": -0.95}}], "lowest_form": {"segregation_energy_eV": {"r²SCAN": -2.47, "PBEsol": -2.17, "RPBE": -2.19}, "agreement": "The methods agree on the sign. In r²SCAN, PBEsol and RPBE the boundary binds the guest. They span 0.30 eV, or 12% of the largest."}, "cohesion": {"method": "The cell is parted at the weakest cut that was found for the clean boundary (others may be as weak) by 13 Å of vacuum, with a dipole correction, and relaxed. The change in the work of separation is the guest's energy on the faces less that in its lowest form at the boundary (Rice and Wang's measure), so a positive one strengthens it and a negative one embrittles it. This is ideal brittle parting, with no plasticity, and it matters only as far as the guest gathers there. r²SCAN relaxed 4 of the potential's forms on the faces.", "lab_check": "This sort passed its lab check, of the sign of a guest's effect on cohesion in metals. Most of those measurements are loose, and the size of the change is unchecked.", "with_the_guest_in_its_lowest_form_on_or_just_under_either_face": {"form": "added, 1.4 Å beyond the outermost plane of a face", "r²SCAN": {"guest_to_neighbours_A": {"Mo": [2.43, 2.43, 2.47]}, "largest_move_of_the_host_A": 0.11, "guest_Bader_charge_e": -0.93, "change_in_work_function_eV": 0.27, "segregation_energy_eV": -4.55}, "change_in_work_of_separation_eV_per_guest": {"r²SCAN": -2.08, "PBEsol": -1.76, "RPBE": -2.05}, "at_this_coverage": {"r²SCAN": {"J_m2": -0.36, "percent_of_the_clean_work": -7.9}}, "agreement": "The methods agree on the sign. In r²SCAN, PBEsol and RPBE it lowers the work of separation of the boundary. They span 0.32 eV, or 15% of the largest."}, "with_the_guest_left_where_that_cut_finds_it": "the same form"}, "structure": {"about": "The lowest form at the boundary, relaxed in r²SCAN, in Å, from the guest outwards. The boundary is normal to z.", "cell": [[7.276, 6.806, 0.0], [-6.367, 6.806, 0.0], [0.0, 0.0, 25.746]], "atoms": "S 0.00 0.00 0.00; Mo 0.63 -0.50 -2.14; Mo -1.43 -0.44 1.77; Mo 1.51 -0.45 1.77; Mo -0.41 2.02 -1.31; Mo 0.48 2.10 1.15; Mo -0.32 -2.45 -0.17; Mo -2.19 -0.47 -1.84; Mo -2.27 2.10 1.10; Mo 2.33 1.96 -1.27; Mo 2.41 -2.43 -0.24; Mo 3.32 -0.47 -1.86; Mo -0.43 -2.79 2.64; Mo -0.41 1.55 3.52; Mo -3.14 1.96 -1.24; Mo -3.06 -2.45 -0.17; Mo 3.22 2.07 1.09; Mo -1.28 -2.85 -2.77; Mo -1.30 1.49 -3.69; Mo 1.46 1.51 -3.69; Mo 1.46 -2.89 -2.80; Mo -4.06 -0.43 1.55; Mo 0.49 -0.87 4.26; Mo 4.17 -0.45 1.53; Mo 2.33 1.54 3.49; Mo 2.33 -2.80 2.63; Mo -1.24 4.37 -0.18; Mo -0.38 -0.94 -4.48; Mo 1.49 4.35 -0.18; Mo 0.54 3.97 -2.78; Mo -2.26 -0.87 4.28; Mo -3.15 1.54 3.50; Mo -3.16 -2.80 2.63; Mo -1.32 4.03 2.62; Mo 1.40 4.04 2.62; Mo 1.40 -4.71 1.09; Mo -1.33 -4.74 1.10; Mo 0.50 -4.87 -1.23; Mo 2.39 -0.94 -4.49; Mo -4.90 -0.48 -1.79; Mo -2.18 3.96 -2.79; Mo 3.25 -0.87 4.26; Mo -3.11 -0.93 -4.41; Mo -2.22 -4.85 -1.23; Mo -4.01 1.48 -3.64; Mo -4.01 -2.86 -2.75; Mo 4.19 1.48 -3.65; Mo -1.31 1.07 5.97; Mo 1.43 1.07 5.97; Mo -1.31 -3.30 5.12; Mo 0.51 3.52 5.13; Mo 1.42 -3.29 5.13; Mo 0.53 1.01 -6.17; Mo 6.01 -0.48 -1.79; Mo 0.53 -3.37 -5.30; Mo 5.05 1.53 3.47; Mo 0.50 -5.27 3.47; Mo -0.38 3.46 -5.30; Mo -0.37 -5.33 -3.63; Mo 0.52 6.37 1.54; Mo -4.97 -0.85 4.22; Mo -2.21 3.52 5.13; Mo -2.20 1.00 -6.16; Mo -2.21 -3.36 -5.29; Mo 2.35 3.46 -5.29; Mo 5.08 -0.93 -4.43; Mo -0.40 -1.35 6.79; Mo 3.24 3.51 5.12; Mo 3.27 1.01 -6.16; Mo -3.11 3.45 -5.31; Mo -1.31 -1.42 -6.97; Mo 1.43 -1.42 -6.98; Mo -4.04 1.07 5.96; Mo 2.33 -1.35 6.78; Mo -0.42 5.95 4.22; Mo 4.16 1.07 5.96; Mo -5.84 -0.93 -4.41; Mo -3.13 -1.35 6.78; Mo -4.93 1.00 -6.14; Mo -4.03 -1.42 -6.96; Mo -0.39 3.02 7.63; Mo 4.17 -1.42 -6.98; Mo -0.39 -5.74 5.95; Mo -1.31 2.95 -7.80; Mo 1.42 2.95 -7.80; Mo 2.34 3.02 7.63; Mo 0.52 -3.79 7.63; Mo 0.52 0.59 8.50; Mo -1.29 -5.80 -6.15; Mo 5.06 -1.35 6.78; Mo -0.40 -3.86 -7.80; Mo -0.38 0.51 -8.70; Mo -3.12 3.02 7.63; Mo -2.21 -3.79 7.63; Mo -2.21 0.59 8.50; Mo 1.42 5.46 6.77; Mo 0.52 5.39 -6.96; Mo 2.33 -3.86 -7.80; Mo 2.35 0.51 -8.70; Mo 3.25 0.59 8.50; Mo -3.12 -3.86 -7.80; Mo -3.11 0.51 -8.70; Mo -1.30 -1.82 9.27; Mo 1.43 -1.82 9.27; Mo 0.52 -1.88 -9.44; Mo -4.94 0.59 8.50; Mo -2.21 -1.88 -9.43; Mo 5.08 0.51 -8.70; Mo 3.25 -1.88 -9.44; Mo -4.03 -1.82 9.27; Mo 4.16 -1.82 9.27; Mo 5.98 0.59 8.50; Mo -5.84 0.51 -8.69; Mo -1.30 2.52 10.13; Mo 0.52 4.99 9.27; Mo 1.43 2.52 10.14; Mo 0.52 2.43 -10.29; Mo -0.39 4.93 -9.44; Mo -2.21 2.43 -10.29; Mo -4.94 -1.88 -9.43; Mo -0.39 -4.29 10.13; Mo 3.25 2.43 -10.29; Mo -0.40 0.15 11.10; Mo -4.03 2.52 10.13; Mo 4.15 2.52 10.13; Mo -1.30 -4.38 -10.29; Mo 1.43 -4.38 -10.29; Mo 2.33 0.15 11.11; Mo -1.34 0.10 -11.37; Mo 1.38 0.10 -11.37; Mo -3.13 0.15 11.10; Mo 0.56 -2.26 11.65; Mo -0.37 -2.42 -11.78; Mo -2.17 -2.26 11.65; Mo -4.07 0.10 -11.37; Mo 4.11 0.10 -11.37; Mo 5.06 0.15 11.10; Mo 2.36 -2.42 -11.78; Mo 3.29 -2.26 11.65; Mo -3.10 -2.42 -11.78; Mo -0.35 4.54 11.65; Mo -5.85 0.15 11.10; Mo -1.28 4.39 -11.78; Mo 1.45 4.39 -11.78; Mo 2.38 4.54 11.65; Mo 0.49 2.12 12.68; Mo -2.24 2.12 12.68; Mo -0.43 -6.71 -11.37; Mo 3.22 2.12 12.68; Mo -1.33 -4.69 12.68; Mo 1.40 -4.69 12.68"}, "run_times": ["relaxations with the learned potential PET-MAD, which propose the guest's sites, 3 runs (128 to 150 atoms): 98 to 328 s each on 16 vCPUs (AMD EPYC).", "r²SCAN relaxation, 16 runs (128 to 151 atoms): 177 to 1,966 s each on 8 vCPUs (AMD EPYC, Intel Xeon).", "r²SCAN single point, with a search for lower electronic states, in the DFT code, 7 runs (128 to 151 atoms): 340 to 1,871 s each on 16 vCPUs (AMD EPYC, Intel Xeon).", "r²SCAN single point, with a search for lower electronic states, in the DFT code, 3 runs (128 to 150 atoms): 34 to 58 s each on one H200.", "PBEsol stresses of the perfect crystal, for its lattice, in the DFT code (1 atoms): 5 s on 16 vCPUs (AMD EPYC).", "PBEsol single point, with a search for lower electronic states, in the DFT code, 3 runs (128 to 150 atoms): 22 to 25 s each on one H200.", "PBEsol single point, with a search for lower electronic states, in the DFT code, 2 runs (128 to 151 atoms): 144 to 420 s each on 16 vCPUs (AMD EPYC).", "RPBE stresses of the perfect crystal, for its lattice, in the DFT code (1 atoms): 4 s on 16 vCPUs (AMD EPYC).", "RPBE single point, with a search for lower electronic states, in the DFT code, 3 runs (128 to 150 atoms): 16 to 27 s each on one H200.", "RPBE single point, with a search for lower electronic states, in the DFT code, 2 runs (128 to 151 atoms): 100 to 363 s each on 16 vCPUs (AMD EPYC, Intel Xeon).", "r²SCAN relaxation (150 atoms): 15 s on one H200.", "r²SCAN relaxation, 4 runs (151 atoms): 487 to 987 s each on 16 vCPUs (Intel Xeon).", "r²SCAN relaxation (150 atoms): 21 s on one H100.", "r²SCAN single point, with a search for lower electronic states, in the DFT code, 2 runs (151 atoms): 71 to 87 s each on one H100.", "PBEsol single point, with a search for lower electronic states, in the DFT code (151 atoms): 27 s on one H100.", "RPBE single point, with a search for lower electronic states, in the DFT code (151 atoms): 29 s on one H100."]}